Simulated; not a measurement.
{"series": "Local modes of N_i(+3) across hosts", "what_changes": "the host", "about": "These values are gathered from the members' own records, and the series may have further members that aren't given here. A pair of members is compared in the methods that have both. The methods disagree on it if two put it in opposite orders, each by more than any stated margin, and it's otherwise too close to tell if one is within that margin. Signs are counted likewise. A percentage is null where the mean size is within the margin. Agreement between methods doesn't show that they're right.", "quantities": [{"quantity": "the harmonic wavenumber of the highest local vibrational mode of the defect's light atoms and their neighbours, in cm⁻¹", "methods_and_checks": ["Plane-wave PAW DFT in VASP, by finite displacements, in cells of 64 to 224 sites. Each method relaxes the defect itself, on one fixed lattice. A mode counts as local only outside the host's phonon bands, so a defect with none may still vibrate faster than one whose mode lies in a gap between them. Another method's value is for the mode that is highest in r²SCAN, though it may not be that method's own highest. It's r²SCAN's value times their ratio, which may be from a smaller cell or fewer k-points. A small v is a vacancy. For modes of heavier atoms, r²SCAN passed a check against 45 measured lines in semiconductors, with none in an oxide. It found no mode for one. Its harmonic values of the rest were 2.0% off on average and 9% at worst, and its changes between defects in one host were 8% off, with the right sign in 269 of the 270 that were over 3%. HSE06 was about 2% off, and PBEsol and RPBE 3 to 4% too low."], "members": [{"member": "Hf₀.₅Zr₀.₅O₂ in hafnia's polar orthorhombic form, with Hf and Zr in alternate (001) planes", "note": "In r²SCAN it lies 30% above the host's phonon bands. The light atom with the largest share is N (76%), which is nearest to O at 1.42 Å and O at 1.42 Å.", "r²SCAN": 1019.0, "HSE06": 1081.0, "PBEsol": 1004.0, "RPBE": 986.0}, {"member": "bixbyite In₂O₃", "note": "In r²SCAN it lies 98% above the host's phonon bands. The light atom with the largest share is N (54%), which is nearest to O at 1.27 Å and O at 1.27 Å.", "r²SCAN": 1246.0, "HSE06": 1385.0, "PBEsol": 1222.0, "RPBE": 1189.0}, {"member": "crystalline InGaZnO₄, with Ga and Zn ordered in rows", "note": "In r²SCAN it lies 89% above the host's phonon bands. The light atom with the largest share is N (58%), which is nearest to O at 1.25 Å and O at 1.28 Å.", "r²SCAN": 1321.0, "HSE06": 1467.0, "PBEsol": 1300.0, "RPBE": 1281.0}, {"member": "monoclinic HfO₂", "note": "In r²SCAN it lies 54% above the host's phonon bands. The light atom with the largest share is N (58%), which is nearest to O at 1.26 Å and O at 1.28 Å.", "r²SCAN": 1267.0, "HSE06": 1408.0, "PBEsol": 1244.0, "RPBE": 1222.0}, {"member": "monoclinic ZrO₂", "note": "In r²SCAN it lies 59% above the host's phonon bands. The light atom with the largest share is N (57%), which is nearest to O at 1.26 Å and O at 1.28 Å.", "r²SCAN": 1285.0, "HSE06": 1412.0, "PBEsol": 1258.0, "RPBE": 1236.0}, {"member": "wurtzite AlN", "note": "In r²SCAN it lies 136% above the host's phonon bands. The light atom with the largest share is N (48%), which is nearest to N at 1.13 Å and Al at 2.28 Å.", "r²SCAN": 2124.0, "HSE06": 2323.0, "PBEsol": 2016.0, "RPBE": 2009.0}], "agreement": {"margin": 10.0, "all methods": {"on_each_member's_sign": {"agree": 6, "disagree": 0}, "on_each_pair's_order": {"agree": 14, "disagree": 0, "too_close_to_tell": 1}}, "HSE06 against r²SCAN": {"on_each_member's_sign": {"agree": 6, "disagree": 0}, "on_each_pair's_order": {"agree": 14, "disagree": 0, "too_close_to_tell": 1}, "mean_difference": 136.0, "mean_absolute_difference_as_percent_of_the_mean_size": 9.9, "mean_absolute_difference_in_changes_between_members_as_percent_of_their_mean_size": 12.9}, "PBEsol against r²SCAN": {"on_each_member's_sign": {"agree": 6, "disagree": 0}, "on_each_pair's_order": {"agree": 15, "disagree": 0}, "mean_difference": -36.3, "mean_absolute_difference_as_percent_of_the_mean_size": 2.6, "mean_absolute_difference_in_changes_between_members_as_percent_of_their_mean_size": 8.4}, "RPBE against r²SCAN": {"on_each_member's_sign": {"agree": 6, "disagree": 0}, "on_each_pair's_order": {"agree": 15, "disagree": 0}, "mean_difference": -56.5, "mean_absolute_difference_as_percent_of_the_mean_size": 4.1, "mean_absolute_difference_in_changes_between_members_as_percent_of_their_mean_size": 8.1}}}]}